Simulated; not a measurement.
{"formula": "MgNi4Si6", "space_group": "I-42m", "property": "plasma frequency and Fermi velocity", "method": {"name": "r²SCAN", "program": "The DFT code and BoltzTraP2 26.3.1", "known_error": "In our tests on 28 metals, its plasma frequencies missed the measured ones by 13% in the median and were mostly too high, most of all in the magnets Fe and FeSn, at 1.7 and 2.6 times the measured."}, "notes": ["BoltzTraP2 interpolated the bands from 349 irreducible k-points. The sums over the Fermi surface are at 300 K, without spin–orbit coupling. The plasma frequency is Drude's, unscreened. All electrons are taken to have one mean free path λ, which isn't calculated. Correlations that make electrons heavier are left out."], "values": {"plasma_frequency_eV": 4.27, "rms_fermi_velocity_1e5_m_per_s": 5.41, "resistivity_times_mean_free_path_1e-16_ohm_m2": 15.6, "lowest_plasma_frequency_eV": 3.11, "highest_plasma_frequency_eV": 4.75, "resistivity_times_mean_free_path_along_best_axis_1e-16_ohm_m2": 12.7, "resistivity_times_mean_free_path_along_worst_axis_1e-16_ohm_m2": 28.7}, "structure": {"cell": {"a": 5.999, "c": 8.314}, "sites": [["Mg", "2a", 0, 0, 0], ["Ni", "8i", 0.194, 0.194, 0.4243], ["Si", "4c", 0, 0.5, 0], ["Si", "8i", 0.1509, 0.1509, 0.7063]], "relaxed_in": "r²SCAN", "starting_structure": "a guess, made by putting other elements into a known structure and scaling its cell"}, "ground_state": {"method": "r²SCAN", "program": "dft", "energy_above_hull_meV_per_atom": 154, "magnetic_order": "none"}, "notes_on_the_results": {"notes": ["The plasma frequency is 4.75 eV in the ab plane and 3.11 along c, with a root mean square of 4.27. On their own k-mesh, these sums have 0.32 states per eV and atom at the Fermi level.", "The resistivity times λ is 12.7 × 10⁻¹⁶ Ω m² in the ab plane and 28.7 along c, with a harmonic mean of 15.6."]}, "run_times": {"this_property": ["r²SCAN single point with band energies (11 atoms, 7×7×7 k-mesh, bands at 59 k-points): 21 s on 4 vCPUs (AMD EPYC).", "r²SCAN single point with band energies, 4 runs (11 atoms, 7×7×7 k-mesh): from 9 s (bands at 126 k-points) to 23 s (bands at 320 k-points) on 16 vCPUs (AMD EPYC), summing to 63 s.", "BoltzTraP2, band interpolation and Boltzmann transport, 3 runs (11 atoms): from 4 s (4 bands, 59 irreducible k-points) to 6 s (5 bands, 349 irreducible k-points) on 4 vCPUs (AMD EPYC), summing to 14 s.", "Together these used 19 vCPU-minutes."]}}